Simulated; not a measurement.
{"property": "local vibrational modes of a defect", "host": "bixbyite In₂O₃", "formula": "In2O3", "defect": "C on a site of O paired with Mo on a site of In", "symbol": "C_O–Mo_In", "charge": "+1", "space_group_of_the_host": "Ia-3", "series": ["Local modes of C on a site of O paired with another defect, in bixbyite In₂O₃", "Local modes of C_O–Mo_In in bixbyite In₂O₃, by charge", "Local modes of C_O–Mo_In(+1) across hosts"], "method": "Every value is calculated by DFT, and not measured, in the plane-wave PAW program VASP 6.6.1, and is in the meta-GGA r²SCAN unless it's under another method's name. The cell has 80 sites, on the lattice of r²SCAN in our DFT code, with one mean-value k-point, a cutoff of 500 eV and the PAW files C_GW_new, In_d, Mo_sv_GW and O_GW_new. Its charge has a uniform background, and its forces no correction for that. Each run began with a rough one in PBEsol, from neutral atoms, whose mismatch in charge can set off a BRMIX warning there. The form and spin that it starts from were the lowest at this charge in HSE06, in a search of many sites, shapes and spins in our DFT code, on an earlier build, in which this charge is stable for some Fermi levels. That leaves out states whose carrier spreads into the host's bands. Such a search misses a lower form in about 4% of cases. r²SCAN relaxed that start, and moved the light atom (C#1) by ±0.02 Å along three axes. The other force constants began as the perfect supercell's in r²SCAN, with guessed springs for new bonds. Those that a local mode needs were then calculated, by further moves along it, until at least 95% of it lay along calculated moves. That analysis is by our own code. To compare methods, the screened hybrid HSE06 and the GGAs PBEsol and RPBE were each set to relax the defect in that cell, and to move it there along the highest of those modes, up to three (only the highest of a degenerate set), allowing for a small change in their shape. All keep that one lattice. Each method's own would change its values. There is no dispersion term, spin–orbit coupling, temperature or zero-point expansion of the lattice.", "lab_check": "For modes of heavier atoms, r²SCAN passed a check against 45 measured lines in semiconductors, with none in an oxide. It found no mode for one. Its harmonic values of the rest were 2.0% off on average and 9% at worst, and its changes between defects in one host were 8% off, with the right sign in 269 of the 270 that were over 3%. HSE06 was about 2% off, and PBEsol and RPBE 3 to 4% too low. Over both H and heavier atoms, 45 isotope shifts were 4.6% off. Most of the measured lines were read in abstracts, reviews and tables, and no mode in a gap of the host's bands was among them.", "known_error": "In 95 defects in oxides, nitrides and other crystals with wide gaps, a cell of about twice this size changed local modes by 0.5% on average and 2.6% at most, but for one that relaxed otherwise. A 2×2×2 k-mesh changed those of about 120 defects by 0.2% on average and 3% at most. Harder PAW files at 950 eV changed 115 defects' modes by 0.5% on average and 7% at most. Moving every atom changed three defects' by at most 0.2%. A mode near a band's edge can count as local in one cell and not in another, and one can be missed if it's weakly localised, above all in a gap, or if it lies mostly on a displaced neighbour. Under 1,000 cm⁻¹ HSE06's values, which come from its forces, are now and then rough. ", "definitions": "A local mode here lies outside the perfect crystal's phonon bands (over 1% above their top, or in a gap and 2.5% clear of them), and has at least 30% of its kinetic energy on the light atoms and their neighbours. The defect's other atoms may have modes of their own, which are given apart, and only where they were calculated and lie over 2% above the bands. The point group is that of the atoms within about 3 Å of the defect, to 0.05 Å. Modes that it makes degenerate are given as one, at their mean, since the cell's shape and its k-points can split them, and can lower the point group too. Wavenumbers are harmonic unless they're called anharmonic, and are for each element's commonest isotope. Whether a mode shows in infrared absorption or Raman scattering isn't calculated. A light atom's force constants and own wavenumbers are with every other atom held, along its three principal axes, and aren't lines of a spectrum. Its quartiles are those of the wavenumbers among which its kinetic energy along that axis is shared once all atoms move. Inside the host's bands these are rough, since they rest mostly on the perfect crystal's force constants, and are no sharp lines. A small v is a vacancy.", "notes": ["The perfect host's force constants were calculated with the PAW file In_d_GW in place of In_d."], "structure_in_r²SCAN": {"shape": "One C lies on a 4-fold site of O, with 1 Mo at 1.78 Å, 3 In at 2.30 to 2.42 Å and 4 O at 2.69 to 2.95 Å. One Mo lies on a 6-fold site of In, with 1 C at 1.78 Å and 5 O at 1.95 to 2.42 Å. Those two atoms are 1.78 Å apart.", "point_group": "C1", "atoms_Å": {"C#1": "0.000 0.000 0.000", "Mo#2": "-0.788 -0.856 -1.344", "In#3": "1.701 -0.601 1.432", "In#4": "-0.845 1.607 1.424", "In#5": "1.361 1.621 -1.163", "O#6": "-1.774 -2.014 -0.081", "O#7": "0.547 0.247 -2.749"}, "largest_force_left_eV/Å": 0.007}, "electrons_in_r²SCAN": {"net_spin_μB": 0, "least_gap_within_one_spin_at_the_k_point_eV": 2.09, "energies_of_other_net_spins_above_it_unrelaxed_eV": {"2 μB": 1.89}}, "top_of_the_host's_phonon_bands_in_r²SCAN": "628 cm⁻¹, from the force constants of a perfect cell of 160 sites. Those lack the long-range field of the longest longitudinal optical waves, which may lie higher, or in a gap. Without that field a gap among the optical bands can also close, and a mode in it then isn't listed.", "local_modes": [{"r²SCAN_wavenumber_cm⁻¹": 995, "degeneracy": 1, "lies": "58% above the host's phonon bands", "motion": "It mainly stretches Mo#2–C#1.", "shares_of_its_kinetic_energy": {"C#1": 0.89, "Mo#2": 0.07}, "moves_for_a_longest_of_1": {"C#1": "0.44 0.47 0.76", "Mo#2": "-0.04 -0.05 -0.07", "O#6": "-0.03 -0.04 0.05"}, "changes_of_bonds_with_those_moves": {"C#1–Mo#2": 1.1, "C#1–In#3": -0.68, "C#1–In#4": -0.64, "C#1–In#5": -0.2, "C#1–O#6": 0.72, "C#1–O#7": 0.63}, "direction_of_C#1's_move": "15° from a ⟨111⟩ direction", "isotopes_in_r²SCAN": [{"change": "¹³C in place of ¹²C at C#1", "wavenumber_cm⁻¹": 960, "shift_cm⁻¹": -34.8}], "by_method_cm⁻¹": {"r²SCAN": 995, "HSE06": 1030, "PBEsol": 957, "RPBE": 978}, "methods'_range_as_%_of_their_mean": 7.4}], "light_atoms_in_r²SCAN": [{"atom": "C#1", "neighbours_Å": {"Mo#2": 1.778, "In#3": 2.303, "In#4": 2.308, "In#5": 2.415, "O#6": 2.686, "O#7": 2.814}, "principal_axes": [{"axis": "-0.44 -0.47 -0.77", "force_constant_eV/Å²": 39.3, "own_wavenumber_cm⁻¹": 944, "quartiles_cm⁻¹": [990, 990, 990]}, {"axis": "-0.52 -0.57 0.64", "force_constant_eV/Å²": 8.69, "own_wavenumber_cm⁻¹": 444, "quartiles_cm⁻¹": [310, 450, 520]}, {"axis": "-0.74 0.68 0.01", "force_constant_eV/Å²": 7.15, "own_wavenumber_cm⁻¹": 402, "quartiles_cm⁻¹": [320, 390, 450]}]}], "bonds_by_method_Å": {"C#1–Mo#2": {"r²SCAN": 1.778, "HSE06": 1.758, "PBEsol": 1.798, "RPBE": 1.789}}, "host_crystal": {"primitive_cell_Å": ["5.0785 5.0785 5.0785", "5.0785 -5.0785 -5.0785", "-5.0785 5.0785 -5.0785"], "supercell_matrices": {"80 sites": [[1, 0, 1], [0, 1, 1], [-1, -1, 0]]}}, "run_times": ["r²SCAN relaxation, force constants and local modes, in VASP, in the small cell (80 atoms): 1,955 s on 16 vCPUs (AMD EPYC).", "HSE06 relaxation and displacements, in VASP, in the small cell (80 atoms): 3,450 s on 32 vCPUs (AMD EPYC).", "PBEsol relaxation and displacements, in VASP, in the small cell (80 atoms): 363 s on 16 vCPUs (AMD EPYC).", "RPBE relaxation and displacements, in VASP, in the small cell (80 atoms): 655 s on 16 vCPUs (AMD EPYC).", "r²SCAN single point at another spin, in VASP, in the small cell (80 atoms): 224 s on 16 vCPUs (AMD EPYC)."]}